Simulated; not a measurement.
{"property": "segregation of a dopant, solute or vacancy to a planar fault", "host": "Rh", "host_structure": "fcc", "fault": "top of the slip by 1/6[1 1 -2] on (1 1 1)", "guest": "Sb on a site of Rh", "series": ["Guests on sites of Rh at the top of the slip by 1/6[1 1 -2] on (1 1 1) in fcc Rh"], "definition": "A segregation energy is that of the cell with the guest at a site, less that with it at the reference, 9.9 Å from the fault's middle. A negative one means that the fault binds the guest. The crystal has slipped by 0.56 of the vector, where its energy is highest, so a negative one lowers the barrier to slip.", "method": "r²SCAN, with plane waves and PAW, in a fixed periodic cell of 120 sites, in which the faults lie 22 Å apart and the guest 9.3 Å from its images. The learned potential PET-MAD, which knows no charge, relaxed 15 starts, with the guest or its neighbours pushed off each site. r²SCAN relaxed every atom, from each ideal site, keeping each start's symmetry, with each atomic plane's centre held sideways. The plane waves faded out smoothly about a cutoff of 450 eV, with Gaussian smearing of 0.2 eV, and energies are taken to zero width. It was relaxed on 4×4×1 k-points, and its energy is on 7×7×2. The DFT code's search for lower electronic states ran on each final structure, on the coarser mesh, and included magnetic ones. PBEsol and RPBE repeated the main sites as single points on r²SCAN's structures, at 360 and 360 eV. The structures were scaled by 0.995 for PBEsol and 1.014 for RPBE, which brings the pure host to that functional's own volume. There is no spin–orbit coupling, and no vibration or temperature. Neighbours are listed out to 3.28 Å, or to 1.22 times the nearest one's distance if that is more.", "known_errors": "These segregation energies haven't been checked against measurements. Wider or longer cells, or denser k-meshes, moved the energies of ten substitutional solutes in nonmagnetic elemental metals by 0.005 eV (5%) on average, and at most by 0.02. Larger cells weren't tried in compounds. A search with three times the starts and no symmetry changed one of 13 cases drawn at random, none of them an interstitial, by over 0.01 eV. That was Ni in TiN, by 0.06, which can leave its site in several directions. A metal's expansion is an estimate, corrected by the finer mesh's stress and a guessed stiffness, and can differ by 0.05 Å from its relaxed structure's.", "segregation_energy_on_the_site_nearest_the_fault's_middle_eV": {"r2SCAN": -0.195, "PBEsol": -0.218, "RPBE": -0.188}, "agreement": "The methods agree on the sign. They span 0.03, or 15% of their mean size.", "sites": [{"height_ang": -1.14, "segregation_energy_eV": {"r2SCAN": -0.195, "PBEsol": -0.218, "RPBE": -0.188}, "r2SCAN": {"without_the_guest": {"neighbours_ang": "2 Rh at 2.649, 3 Rh at 2.680, 6 Rh at 2.688, 1 Rh at 3.193", "bader_charge_e": -0.01}, "neighbours_ang": "2 Rh at 2.671, 4 Rh at 2.714, 3 Rh at 2.733, 1 Rh at 2.737, 1 Rh at 2.753, 1 Rh at 3.197", "move_off_the_site_ang": 0.02, "bader_charge_e": 0.7, "segregation_on_the_coarser_mesh_eV": -0.2}}, {"height_ang": -3.32, "segregation_energy_eV": {"r2SCAN": -0.072, "PBEsol": -0.068, "RPBE": -0.061}, "r2SCAN": {"without_the_guest": {"neighbours_ang": "3 Rh at 2.680, 9 Rh at 2.687", "bader_charge_e": 0.01}, "neighbours_ang": "3 Rh at 2.712, 3 Rh at 2.718, 3 Rh at 2.725, 2 Rh at 2.744, 1 Rh at 2.752", "move_off_the_site_ang": 0.03, "bader_charge_e": 0.74, "segregation_on_the_coarser_mesh_eV": -0.087}}, {"height_ang": -5.52, "segregation_energy_eV": {"r2SCAN": 0.032}, "r2SCAN": {"without_the_guest": {"neighbours_ang": "12 Rh at 2.687", "bader_charge_e": 0.0}, "neighbours_ang": "4 Rh at 2.718, 2 Rh at 2.723, 6 Rh at 2.732", "move_off_the_site_ang": 0.0, "bader_charge_e": 0.72, "segregation_on_the_coarser_mesh_eV": 0.026}}, {"height_ang": -7.71, "segregation_energy_eV": {"r2SCAN": 0.019}, "r2SCAN": {"without_the_guest": {"neighbours_ang": "12 Rh at 2.688", "bader_charge_e": 0.0}, "neighbours_ang": "6 Rh at 2.720, 5 Rh at 2.733, 1 Rh at 2.737", "move_off_the_site_ang": 0.0, "bader_charge_e": 0.72, "segregation_on_the_coarser_mesh_eV": 0.018}}, {"height_ang": -9.91, "role": "the reference", "stands_at_eV": 0.0, "r2SCAN": {"without_the_guest": {"neighbours_ang": "12 Rh at 2.688", "bader_charge_e": 0.0}, "neighbours_ang": "6 Rh at 2.720, 6 Rh at 2.733", "move_off_the_site_ang": 0.0, "bader_charge_e": 0.72}}], "change_in_the_fault's_energy_for_each_percent_of_those_sites_mJ_per_m2": {"about": "It's an estimate for dilute guests spread at random, with no segregation. One part sums the energies on the 6 atomic planes of Rh nearest the fault, and is uncertain by about 2.9, from the reference alone. The other is from the fault's own stress, as each per cent changes the lattice by +0.132%, taken as alike along all axes.", "r2SCAN": -12.4, "its_parts": {"from_the_sites": -12.0, "from_the_lattice": -0.4}}, "relaxation_volume_at_the_reference_from_the_cell's_pressure_r2SCAN_ang3": 5.5, "clean_fault_r2SCAN": {"energy_mJ_per_m2": 496, "expansion_along_the_normal_ang": 0.06, "volume_for_each_site_ang3": 13.77}, "perfect_crystal_r2SCAN": {"space_group": "Fm-3m (225)", "unstrained_cell_to_which_the_indices_refer": {"a_ang": 3.801, "b_ang": 3.801, "c_ang": 3.801, "alpha": 90.0, "beta": 90.0, "gamma": 90.0}, "bulk_modulus_at_fixed_shape_and_sites_GPa": 281}, "structures_r2SCAN": {"about": "The atoms are those nearest the guest, in Å from it, with z along the fault's normal.", "cell_ang": [[8.063, -4.655, 0.0], [0.0, 9.311, 0.0], [-0.591, 1.21, 22.007]], "at_a_height_of_-1.14_ang": ["Sb 0.000 0.000 0.000", "Rh -0.600 1.234 2.289", "Rh 0.769 -1.137 2.293", "Rh -1.351 -2.352 -0.023", "Rh -2.713 0.007 -0.025", "Rh 2.715 0.007 -0.017", "Rh 1.364 2.349 -0.019", "Rh 1.354 -2.373 -0.026", "Rh -1.379 2.360 -0.030", "Rh 1.357 -0.787 -2.239", "Rh -0.004 1.571 -2.241", "Rh -1.365 -0.787 -2.257", "Rh -1.950 -1.125 2.270", "Rh 2.102 1.214 2.281", "Rh 2.687 1.552 -2.213", "Rh -0.001 -3.105 -2.216", "Rh -2.692 1.554 -2.216", "Rh -0.592 -3.456 2.267", "Rh -3.290 1.217 2.267", "Rh 0.752 3.542 2.265", "Rh 3.443 -1.118 2.267", "Rh -0.593 -0.341 4.449", "Rh 2.093 -3.448 2.266", "Rh -1.939 3.538 2.266", "Rh 4.021 -2.327 -0.022", "Rh -0.005 4.647 -0.023", "Rh -4.027 -2.325 -0.025", "Rh 4.034 -0.779 -2.215", "Rh 2.693 -3.106 -2.217", "Rh -2.695 -3.106 -2.217"], "at_the_reference": ["Sb 0.000 0.000 0.000", "Rh -1.360 -2.353 0.001", "Rh 1.361 -2.354 0.002", "Rh 1.360 2.356 0.000", "Rh 2.720 0.002 0.001", "Rh -2.720 0.002 -0.001", "Rh -1.360 2.357 -0.002", "Rh 1.361 -0.783 -2.234", "Rh -1.361 -0.785 -2.234", "Rh -1.360 0.788 2.234", "Rh 0.000 -1.572 2.236", "Rh 0.000 1.575 -2.235", "Rh 1.364 0.789 2.236", "Rh 0.001 -3.103 -2.201", "Rh -2.688 -1.550 2.202", "Rh 2.688 -1.551 2.202", "Rh 2.689 1.553 -2.200", "Rh -2.688 1.554 -2.201", "Rh 0.000 3.106 2.201", "Rh 0.000 -4.653 0.000", "Rh -4.031 -2.326 0.000", "Rh -4.031 2.330 0.000", "Rh -2.695 -3.104 -2.202", "Rh 4.038 -0.780 -2.201", "Rh 1.343 -3.886 2.203", "Rh 2.695 -3.105 -2.202", "Rh 2.695 3.107 2.202", "Rh -4.037 0.783 2.202", "Rh -1.342 3.888 -2.202", "Rh -2.695 3.107 2.202"]}, "run_times": ["r²SCAN relaxation of the perfect crystal, in the DFT code (1 atoms): 13 s on 8 vCPUs (AMD EPYC).", "r²SCAN single points of the perfect crystal, in the DFT code (10 atoms): 175 s on 8 vCPUs (AMD EPYC).", "r²SCAN relaxations and single points along a slip, in the DFT code, 2 runs (10 atoms): 179 to 1,861 s each on 16 vCPUs (AMD EPYC).", "a search of a guest's sites and forms on the learned potential PET-MAD (120 atoms): 42 s on 16 vCPUs (AMD EPYC).", "r²SCAN runs of the wide cell without a guest, in the DFT code, 2 runs (120 atoms): 207 to 1,125 s each on 16 vCPUs (AMD EPYC).", "r²SCAN relaxation and single point of a guest at one site, in the DFT code, 5 runs (120 atoms): 5,727 to 6,489 s each on 16 vCPUs (Intel Xeon).", "PBEsol search for the perfect crystal's volume, in the DFT code (1 atoms): 7 s on 8 vCPUs (AMD EPYC).", "PBEsol single points on r²SCAN's structures, in the DFT code, 3 runs (120 atoms): 936 to 2,801 s each on 16 vCPUs (Intel Xeon).", "RPBE search for the perfect crystal's volume, in the DFT code (1 atoms): 8 s on 8 vCPUs (AMD EPYC).", "RPBE single points on r²SCAN's structures, in the DFT code, 3 runs (120 atoms): 956 to 2,341 s each on 16 vCPUs (Intel Xeon)."]}